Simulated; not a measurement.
{"material": "amorphous Si₆₇Al₃₃ oxynitride with 32% N", "family": "silicate, aluminate and oxynitride glasses", "design": {"Al": 33, "Mg": 0, "Sr": 0, "La": 0, "Y": 0, "Sc": 0, "Ta": 0, "Ti": 0, "nitrogen": 32}, "nominal_atomic_percent": {"Si": 25.95, "Al": 12.78, "O": 41.66, "N": 19.61}, "method": "One small cell of this glass, which a learned potential quenched from the melt. r²SCAN in the DFT code relaxed the atoms without spin, in a cell whose volume the potential had set, and HSE06 was run on the result. A gap lies between a cell's highest filled and lowest empty levels at Γ, so tail and defect states count. The formation energy is from the elements' crystals and O₂ and N₂ molecules, with no correction. The quench is many orders of magnitude faster than any real melt's, and the glass has no hydrogen or pores, so a deposited film may be denser or lighter. This composition may crystallise, unmix or lose nitrogen when it is really melted.", "check_against_measurements": "None of these values has been checked against measurements.", "atoms_in_the_cell": {"Al": 10, "N": 16, "O": 33, "Si": 21}, "shows_crystalline_order": false, "formation_energy_ev_per_atom": -2.29, "r2scan_gap_ev": 3.538, "hse06_gap_ev": 4.475, "relaxation": {"converged": true, "steps": 6, "energy_change_ev": -0.101, "largest_force_left_ev_per_angstrom": 0.034}, "structure_from_the_learned_potential": {"cubic_cell_side_angstrom": 9.971, "positions_angstrom": {"Al": [[3.943, 3.365, 7.314], [4.937, 8.934, 1.477], [2.196, 7.873, 5.784], [5.903, 4.302, 0.026], [9.874, 6.982, 5.104], [4.216, 8.614, 7.137], [1.199, 9.087, 3.04], [4.35, 6.803, 3.973], [9.416, 6.253, 2.062], [6.868, 2.685, 8.364]], "N": [[6.231, 8.637, 0.06], [6.93, 3.81, 4.233], [1.813, 1.744, 4.45], [7.702, 6.763, 1.662], [7.243, 1.391, 2.652], [0.367, 0.939, 6.88], [7.777, 4.202, 9.184], [0.085, 5.017, 0.892], [9.853, 0.354, 2.891], [5.35, 7.867, 2.858], [6.686, 1.363, 9.636], [2.57, 5.94, 0.219], [7.923, 9.639, 7.8], [1.859, 2.08, 1.972], [8.025, 6.884, 8.73], [0.344, 5.2, 8.208]], "O": [[5.261, 9.811, 7.739], [5.585, 3.191, 1.289], [2.416, 9.09, 7.133], [9.686, 2.377, 0.303], [5.485, 6.056, 0.086], [1.952, 3.403, 9.561], [2.908, 4.783, 7.438], [2.829, 6.742, 3.055], [4.14, 7.23, 8.151], [9.153, 5.817, 3.968], [9.417, 2.903, 3.585], [5.268, 3.555, 8.517], [7.944, 3.851, 1.782], [6.832, 6.512, 4.462], [1.357, 6.273, 5.935], [4.994, 3.288, 5.97], [7.835, 2.234, 7.049], [2.842, 9.78, 2.976], [0.998, 8.262, 4.574], [0.299, 8.63, 8.489], [7.96, 8.623, 3.491], [8.145, 5.145, 6.456], [4.517, 5.068, 4.092], [2.812, 2.028, 7.052], [0.896, 3.617, 6.065], [0.834, 7.6, 1.882], [3.532, 8.004, 0.754], [1.652, 0.729, 9.392], [9.006, 7.654, 6.379], [4.358, 2.364, 3.592], [3.918, 7.779, 5.512], [4.805, 0.68, 1.543], [8.231, 0.628, 5.097]], "Si": [[8.575, 0.866, 6.679], [8.915, 3.81, 0.51], [3.976, 6.746, 9.617], [8.8, 8.193, 7.868], [6.504, 9.845, 8.816], [3.028, 1.468, 3.19], [1.201, 9.912, 8.02], [1.414, 4.909, 6.894], [8.565, 5.345, 8.072], [7.843, 2.936, 3.112], [7.705, 5.203, 4.864], [8.271, 0.241, 3.501], [7.012, 7.16, 0.156], [1.357, 2.076, 0.336], [6.922, 7.442, 3.066], [2.37, 6.993, 1.571], [5.121, 3.628, 4.424], [6.093, 1.63, 1.266], [1.289, 4.911, 9.672], [1.509, 2.07, 6.096], [0.623, 1.847, 3.208]]}}, "structure_relaxed_by_dft": {"cubic_cell_side_angstrom": 9.971, "positions_angstrom": {"Al": [[3.949, 3.336, 7.312], [4.941, 8.945, 1.516], [2.196, 7.876, 5.763], [5.908, 4.304, 0.033], [9.866, 6.997, 5.106], [4.204, 8.632, 7.139], [1.192, 9.115, 3.033], [4.373, 6.775, 3.988], [9.419, 6.242, 2.037], [6.863, 2.682, 8.334]], "N": [[6.232, 8.65, 0.085], [6.932, 3.818, 4.229], [1.796, 1.755, 4.434], [7.707, 6.77, 1.679], [7.239, 1.398, 2.622], [0.348, 0.945, 6.864], [7.777, 4.195, 9.181], [0.1, 4.994, 0.888], [9.842, 0.362, 2.871], [5.352, 7.86, 2.883], [6.656, 1.379, 9.618], [2.584, 5.93, 0.225], [7.895, 9.642, 7.783], [1.862, 2.064, 1.96], [8.041, 6.892, 8.744], [0.359, 5.19, 8.204]], "O": [[5.24, 9.824, 7.75], [5.567, 3.196, 1.291], [2.4, 9.083, 7.119], [9.698, 2.369, 0.297], [5.498, 6.059, 0.097], [1.97, 3.397, 9.554], [2.917, 4.766, 7.387], [2.843, 6.704, 3.074], [4.148, 7.248, 8.167], [9.157, 5.818, 3.975], [9.407, 2.906, 3.547], [5.263, 3.562, 8.527], [7.929, 3.865, 1.764], [6.833, 6.519, 4.493], [1.351, 6.279, 5.93], [5.05, 3.228, 6.0], [7.84, 2.252, 7.024], [2.849, 9.78, 3.01], [0.984, 8.277, 4.568], [0.285, 8.643, 8.489], [7.963, 8.63, 3.493], [8.148, 5.148, 6.462], [4.522, 5.049, 4.171], [2.799, 2.026, 7.018], [0.878, 3.61, 6.07], [0.851, 7.587, 1.881], [3.553, 7.983, 0.789], [1.669, 0.732, 9.368], [9.006, 7.666, 6.383], [4.349, 2.364, 3.626], [3.917, 7.772, 5.522], [4.796, 0.685, 1.541], [8.224, 0.631, 5.085]], "Si": [[8.557, 0.869, 6.664], [8.919, 3.787, 0.506], [3.988, 6.758, 9.632], [8.786, 8.214, 7.868], [6.491, 9.855, 8.821], [3.03, 1.48, 3.188], [1.183, 9.925, 8.003], [1.415, 4.9, 6.872], [8.576, 5.352, 8.085], [7.827, 2.937, 3.096], [7.708, 5.202, 4.868], [8.266, 0.251, 3.493], [7.023, 7.177, 0.168], [1.368, 2.067, 0.322], [6.926, 7.449, 3.092], [2.386, 6.972, 1.593], [5.132, 3.6, 4.46], [6.072, 1.641, 1.25], [1.31, 4.901, 9.664], [1.49, 2.068, 6.077], [0.622, 1.856, 3.184]]}}, "run_times": ["a learned potential's quench at 7 K/ps in LAMMPS, 4 melts to a run, 4 runs (400 to 403 atoms): 4,763 to 5,131 s each on 4 vCPUs (AMD EPYC).", "a learned potential's quench of 6 small cells in LAMMPS (80 atoms): 261 s on 4 vCPUs (AMD EPYC).", "r²SCAN relaxation, 6 runs (80 atoms): 17 to 33 s each on 16 vCPUs (AMD EPYC, Intel Xeon).", "r²SCAN single point, 6 runs (80 atoms): 5 to 10 s each on 16 vCPUs (AMD EPYC).", "HSE06 single point, 6 runs (80 atoms): 11 to 16 s each on 16 vCPUs (AMD EPYC)."]}